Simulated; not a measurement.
{"film": "amorphous In–Ga–Zn oxide (In:Ga:Zn = 3:1:2)", "defect": "an added N₂ molecule", "series": "N₂ molecules in amorphous In–Ga–Zn oxide (In:Ga:Zn = 3:1:2), from site to site", "method": "Plane-wave PAW DFT in our DFT code, at the one k-point (¼, ¼, ¼) and at the film's own fixed lattice. r²SCAN found the structures, with the middle of a smooth cutoff at 330 eV in the searches and then at 540 eV. HSE06, DD-PBE0 and HISS are single points at those structures, at 510 eV. DD-PBE0 has 1/ε∞ = 0.26 of exact exchange, by the film's calculated ε∞, and HISS is a double range-separated hybrid. An even number of electrons was relaxed without spin, and then tested for a lower magnetic state in r²SCAN, but not in the hybrids. \"HSE06, relaxed\" is no single point, but has each structure converged again in HSE06. At each charge DFT relaxed starting structures about the site. Where a first round of those gave a form of the wanted sort, with an even number of electrons, a learned potential proposed more. The lowest form of that sort was taken, which needn't be the lowest in the cell. Where hops were searched, it then settled, step by step, into any lower minimum that it reaches with its charge kept, either over less than 0.2 eV or, if that minimum is no hop away, by a way no higher than its lowest hop. The film wasn't annealed about it. Only whole, neutral N₂ was searched. The first starts lay within about 3.5 Å of the chosen O, and were followed wherever they relaxed to. No dispersion correction was added, which would lower a molecule's energy in the film. Its turning and rattling are treated as harmonic vibrations, which is crude in a wide void. A formation energy counts from the free molecule at rest. The edges are from a 2×2×2 mesh through Γ. Electrons that spread over more than a quarter of the atoms are the band's, and give no value. Atoms' charges and spins, lengths and harmonic wavenumbers are r²SCAN's, the last with all but the defect's own atoms held. A free energy adds the ideal gases, those atoms' modes and an O₂'s spin states, less the chosen O's three modes for each O of the film that those atoms include or replace, and no other change in the film's vibrations or edges. To see whether the glass itself had relaxed, each of r²SCAN's forms was undone and relaxed, which can miss a gain. A form one hop away wasn't, and may include one. It's the end of a hop that was recorded, and others may end lower. In, Ga and Zn count as bonded to O, F or N within 2.65, 2.35 and 2.5 Å, and to Cl within 0.35 more. Two anions are bonded within 2.1 Å, or 2.3 with Cl. A metal's count of O leaves out an added O₂. Its bond to O is broken or made if it passes that length by 0.15 Å on both sides. Coordinates are in Å from the middle of the defect's anions, or from the O that has most of a lone hole, as are a form's distances to the chosen site and to other forms. The film's change leaves out any atom that is added or taken out, with its bonds.", "film's_making": "The film is modelled by 7 cubic, periodic and stoichiometric cells of 168 atoms, with no surface and no hydrogen of their own. A learned potential cooled each from a melt, at 10 K/ps from 1,900 to 700 K, at no pressure. 1 more of this film's cells was dropped for beginning to crystallise. r²SCAN relaxed the cells to zero pressure, though a cube keeps a shear stress of about 1 GPa, and aged them: it put a vacancy (neutral, and +2) or a proton at each O, or a hydride beside each metal atom, relaxed, undid that and relaxed again, and kept any form that was over 0.04 eV lower with no O–O or metal–metal bond. A wider search can still find lower ones. A sputtered or ALD film isn't made so, and its structure may differ.", "known_errors": "At 30 sites of ten such defects in three compositions, r²SCAN's search was repeated with up to twice the starts and other random shakes. Of their 55 forms, 51 kept their energy within 0.05 eV. The other four differed by 0.3 to 0.5 eV (20 to 35% of r²SCAN's mean gap), two each way, so a search can miss a lower form. In cells four times as large, relaxed again in r²SCAN at the lower cutoff and with no new search, 55 formation energies moved by 0.13 eV, and 39 levels by 0.12 (root mean squares; both about 9% of that gap). Those of charged added O, of two holes and of two trapped electrons moved by up to 0.5. At the same structures, 16 r²SCAN levels differed in VASP by 0.04 eV, and 47 formation energies by 0.08 (root mean squares; 3 and 6% of that gap).", "lab_check": "No energy or level of this defect in an amorphous film was compared with a measurement, so those and their trends with composition are unchecked.", "cell": {"atoms": "In36 Ga12 Zn24 O96", "side_Å": 12.93, "film's_density_g/cm³": 6.19}, "site": "cell 4, site 153, an O that was chosen beside its cell's widest void", "cell's_gap_eV": {"r²SCAN": 1.07, "HSE06": 2.15, "DD-PBE0": 2.94, "HISS": 3.04, "HSE06, relaxed": 2.22}, "charges": [{"charge": "0", "starting_structures": "36", "it_is": "an N₂ molecule", "bonds": ["N–N at 1.095 Å"], "its_anions": [{"atom": "N", "its_metals_(and_how_many_O_each_has)": "Zn at 2.48 Å (4 O)", "Bader_charge_e": -0.05}, {"atom": "N", "its_metals_(and_how_many_O_each_has)": "none", "Bader_charge_e": -0.07}], "from_the_chosen_site_Å": 3.38, "film's_change": {"furthest_move": "O by 1.54 Å", "move_over_0.5_Å": "2 O, 2 In and 1 Zn", "bonds_broken": "2 In–O and 3 Zn–O", "bonds_made": "3 In–O and 1 Zn–O"}, "atoms_within_3.5_Å_xyz": "N -0.32 0.07 0.44; N 0.32 -0.07 -0.44; O 2.18 1.45 0.13; O -1.21 -0.67 -2.31; Zn -0.17 -2.16 -1.76; O 1.41 -1.22 2.10; O -0.80 -2.74 0.06; O -1.31 2.60 0.52; Zn -2.39 1.05 1.40; Zn 2.66 0.51 -1.44; Zn 0.57 -2.78 1.51; Zn 0.18 0.21 -3.24; In 2.88 0.19 1.70; O -2.99 -0.77 1.32; O -1.16 1.28 2.89; Ga -2.57 -2.19 0.25; In 0.12 -0.28 3.41; In -1.83 2.58 -1.49", "its_own_atoms'_wavenumbers_cm⁻¹": [2362, 278, 223, 183, 175, 130], "formation_energy_eV": {"r²SCAN": 1.69, "HSE06": 2.05, "DD-PBE0": 2.01, "HISS": 1.77, "HSE06, relaxed": 2.05}, "to_add_for_a_free_energy_eV": {"against": "1 bar of N₂"}}], "notes": ["At charge 0, the film doesn't go back once the defect is undone, but in r²SCAN stays 0.75 eV over where it began."], "note_on_the_runs": "A run of rough relaxations has up to four, with the time of all and the steps of the longest.", "run_times": ["rough r²SCAN relaxations of a search, in our DFT code, 11 runs (168 to 170 atoms): 67 to 1,148 s each on 4 vCPUs (AMD EPYC, Intel Xeon).", "relaxations with a learned potential, and not DFT (170 atoms): 8 s on one shared H100.", "r²SCAN relaxation and single point, in our DFT code, 3 runs (168 to 170 atoms): 282 to 483 s each on 8 vCPUs (AMD EPYC).", "single points in HSE06, DD-PBE0, HISS, with the search for lower states, in our DFT code (170 atoms): 52 s on one H100.", "HSE06 relaxation and single point, in our DFT code (170 atoms): 28 s on one H100.", "r²SCAN force constants by finite differences, in our DFT code, 2 runs (168 to 170 atoms): 213 to 984 s each on 8 vCPUs (AMD EPYC, Intel Xeon).", "the molecule N₂ in each method, with its modes, in our DFT code (2 atoms): 130 s on 8 vCPUs (AMD EPYC).", "rough r²SCAN relaxations of a search, in our DFT code (168 atoms): 65 s on 8 vCPUs (AMD EPYC).", "single points in HSE06, DD-PBE0, HISS, with the search for lower states, in our DFT code (168 atoms): 54 s on one H200.", "HSE06 relaxation and single point, in our DFT code (168 atoms): 21 s on one H200.", "single points in r²SCAN, HSE06, DD-PBE0, HISS, with the search for lower states, in our DFT code (168 atoms): 129 s on one H200.", "single points in HSE06, with the search for lower states, in our DFT code (168 atoms): 40 s on one H200."]}